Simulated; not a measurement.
{"material": "Pa-3 MgSe₂(100) on Fm-3m SnTe(100)", "family": "junctions of semiconductors and insulators", "design": {"substrate": "SnTe", "film": "MgSe2", "fit": 1}, "method": "One abrupt interface between two stoichiometric slabs in vacuum, at 0 K, with the film strained to the substrate. Indices are on the axes of each space group's standard setting. Each crystal was relaxed beforehand in r²SCAN+rVV10 in VASP. The learned potential PET-MAD ranked its faces and endings, and with D3 chose the arrangement, and but for magnetic metals and some other magnets set the film's thinning and inner displacements and each slab's far face, which DFT holds as they are. r²SCAN+rVV10 in our DFT code (PAW, 480 eV, dipole correction) relaxed up to 6 Å on each side of the interface, and the same atoms of each slab alone, for up to three pairs of endings. The values are those of the pair with the highest work of separation less the cost of its two cuts, which is the potential's less what the bare slabs gain in DFT. Band edges are those of the unstrained bulk crystals in HSE06, plus any spin–orbit shift, lined up by the atoms' potentials in each slab's middle, and followed to the interface along any field there. The spin–orbit shifts of SnTe are HSE06's own, on that build. They're how far the whole zone's edges move, against the mean potential, when the coupling is turned on. The spin–orbit shifts of MgSe₂ are from r²SCAN in VASP.", "check_against_measurements": {"summary": "The valence offsets were compared with published measurements on 103 pairs, whatever face was measured, and the conduction offsets on 40, many of them derived from measured gaps. They were 0.91 and 0.93 eV off (root mean square). Half of the valence offsets were within 0.38 eV, but 19 missed by over 1 eV, and the worst by 3.9 eV. Sorted afterwards, those with a face that is said to be made neutral by a partly filled plane, or with a warning of a field, did no better than predicting no change, and those with a gap of over 6 eV were about 1.2 eV off. The work and the dipole are unchecked. About a fifth of the library was added after this comparison: most of its magnets, ordered alloys and semimetals, every crystal of over 24 atoms, and those with Pr, Nd or a noble gas.", "properties": {"valence offset": {"bar": "missed, with a mean error in a change of 0.92 eV, against a bar of 0.35 and 1.76 for predicting no change", "least_change_taken_as_resolved": "0.95 eV"}, "conduction offset": {"bar": "missed, with a mean error in a change of 0.70 eV, against a bar of 0.35 and 1.42 for predicting no change", "least_change_taken_as_resolved": "0.95 eV"}}}, "known_limit": "Our DFT code often warns that a k-mesh, which is shifted off Γ, lacks the crystal's symmetry. For 107 bulk crystals with that warning, the HSE06 gaps were within 0.1 eV of VASP's. Its effect on the slabs is untested.", "warnings": ["Nothing tests how far the two crystals would react in time, or whether this interface could be grown. Other faces, endings or oxygen contents can give very different values."], "caution": "Some of these results are doubtful; see the notes after them.", "substrate": {"formula": "SnTe", "space_group": "Fm-3m", "lattice_lengths_A": [6.337, 6.337, 6.337], "face": "(100)", "cells_in_the_ending": 1, "outer_planes_before_relaxing": "SnTe, SnTe at 3.2 Å", "on_the_relaxed_bare_face": "each element's outermost atom lies at a depth of 0.0 Å for Te and 0.1 Å for Sn", "hse06_gap_eV": null, "r2scan_rvv10_gap_without_spin_orbit_coupling_eV": 0.06, "spin_orbit_coupling_included": true, "bare_ionisation_energy_eV": null, "bare_electron_affinity_eV": null}, "film": {"formula": "MgSe2", "space_group": "Pa-3", "lattice_lengths_A": [6.441, 6.441, 6.441], "face": "(100)", "cells_in_the_ending": 1, "outer_planes_before_relaxing": "Se₂, Mg₂ at 0.7 Å, Se₂ at 1.4 Å", "on_the_relaxed_bare_face": "each element's outermost atom lies at a depth of 0.0 Å for Se and 1.0 Å for Mg", "note": "The lattice lengths are the unstrained crystal's, and the bare levels the strained film's.", "hse06_gap_eV": 2.62, "r2scan_rvv10_gap_without_spin_orbit_coupling_eV": 2.09, "spin_orbit_coupling_included": true, "bare_ionisation_energy_eV": 5.94, "bare_electron_affinity_eV": 3.31}, "fit": "1 cell of MgSe₂(100) on 2 of SnTe(100), with [001] along [001], in 40.2 Å² and 64 atoms; the film is strained by −1.6% and −1.6% in the plane and +1.2% along its normal", "values": {"valence_offset_eV": null, "conduction_offset_eV": null, "work_of_separation_J_per_m2": 0.56, "shortest_distance_across_A": 2.88, "interface_dipole_eV": 0.2, "alignment": null}, "standard_errors": {}, "definitions": {"valence_offset_eV": "The film's valence edge less the substrate's.", "conduction_offset_eV": "The film's conduction edge less the substrate's.", "work_of_separation_J_per_m2": "The energy to part the interface into two relaxed slabs, with the film still strained.", "shortest_distance_across_A": "The shortest distance between an atom of the substrate and one of the film.", "interface_dipole_eV": "How far joining raises the film's levels against the substrate's, from where a common vacuum level puts them."}, "search": ["the learned potential PET-MAD, with D3's dispersion, relaxed 32 placings, and has a work of separation of 0.59 J/m² for this one", "SnTe ends, before relaxing and in one cell of its face, in SnTe, SnTe at 3.2 Å", "MgSe₂ ends, before relaxing and in one cell of its face, in Se₂, Mg₂ at 0.7 Å, Se₂ at 1.4 Å"], "other_endings": [], "bonding": "shortest distance across 2.88 Å (Se–Sn, the film's atom first); contacts within 1.17 times their covalent radii and 0.7 Å of both atoms' shortest: Se–Sn 5.0 per nm² at 2.88 Å, Mg–Te 5.0 per nm² at 3.18 Å", "structure": {"cell_A": [[4.481, 4.481, 0.0], [-4.481, 4.481, 0.0], [0.0, 0.0, 53.76]], "symbols": "Sn Te Sn Te Sn Te Sn Te Sn Te Sn Te Sn Te Sn Te Sn Te Sn Te Sn Te Sn Te Sn Te Sn Te Se Se Mg Mg Se Se Se Se Mg Mg Se Se Se Se Mg Mg Se Se Se Se Mg Mg Se Se Se Se Mg Mg Se Se Se Se Mg Mg Se Se", "substrate_atoms": 28, "positions_from_the_learned_potential_A": [[-0.0, 0.02, 7.29], [2.23, 2.23, 7.19], [2.23, 2.24, 10.21], [4.47, 4.47, 10.27], [0.0, 0.0, 13.51], [2.24, 2.24, 13.51], [2.24, 2.24, 16.68], [0.0, 0.0, 16.68], [0.0, 0.0, 19.84], [2.24, 2.24, 19.84], [2.3, 2.34, 23.03], [4.46, 4.5, 22.9], [-4.31, 4.61, 26.11], [2.39, 2.63, 26.41], [-0.0, 4.5, 7.29], [2.23, 6.71, 7.19], [2.23, 6.73, 10.21], [-0.02, 4.47, 10.27], [0.0, 4.48, 13.51], [2.24, 6.72, 13.51], [-2.24, 2.24, 16.68], [0.0, 4.48, 16.68], [0.0, 4.48, 19.84], [2.24, 6.72, 19.84], [-2.14, 2.29, 23.02], [0.01, 4.47, 22.9], [0.13, 4.64, 26.11], [-1.85, 2.39, 26.42], [-1.34, 2.18, 46.57], [2.18, 3.14, 46.57], [4.27, 4.45, 45.62], [-0.03, 4.27, 45.62], [1.19, 6.63, 45.19], [-2.33, 5.67, 45.19], [-0.14, 3.36, 43.17], [3.36, 4.35, 43.17], [-2.37, 6.56, 42.56], [2.07, 6.6, 42.57], [-0.14, 5.31, 41.82], [-3.66, 4.35, 41.82], [-1.42, 2.11, 39.97], [2.11, 3.07, 39.97], [4.34, 4.35, 39.26], [-0.14, 4.35, 39.26], [1.15, 6.59, 38.56], [-2.38, 5.64, 38.56], [-0.14, 3.39, 36.7], [3.39, 4.35, 36.71], [2.1, 2.11, 36.0], [2.1, 6.59, 36.0], [-0.14, 5.31, 35.3], [-3.66, 4.35, 35.3], [-1.42, 2.11, 33.45], [2.11, 3.06, 33.46], [4.34, 4.35, 32.79], [-0.14, 4.35, 32.79], [1.14, 6.59, 32.05], [-2.38, 5.63, 32.05], [-0.11, 3.35, 30.23], [3.35, 4.37, 30.22], [-2.35, 6.6, 29.52], [2.12, 6.61, 29.51], [-0.11, 5.29, 28.86], [-3.67, 4.37, 28.86]], "relaxed_positions_A": [[0.0, 0.02, 7.29], [2.23, 2.23, 7.19], [2.23, 2.24, 10.21], [4.47, 4.47, 10.27], [0.0, 0.0, 13.51], [2.24, 2.24, 13.51], [2.24, 2.24, 16.68], [0.0, 0.0, 16.68], [0.0, 0.0, 19.84], [2.24, 2.24, 19.84], [2.3, 2.34, 23.0], [4.53, 4.52, 22.94], [-4.36, 4.56, 26.12], [2.38, 2.54, 26.39], [0.0, 4.5, 7.29], [2.23, 6.71, 7.19], [2.23, 6.73, 10.21], [-0.02, 4.47, 10.27], [0.0, 4.48, 13.51], [2.24, 6.72, 13.51], [-2.24, 2.24, 16.68], [0.0, 4.48, 16.68], [0.0, 4.48, 19.84], [2.24, 6.72, 19.84], [-2.14, 2.29, 23.0], [0.04, 4.52, 22.94], [0.08, 4.6, 26.12], [-1.94, 2.38, 26.39], [-1.35, 2.16, 46.65], [2.17, 3.12, 46.65], [4.26, 4.43, 45.69], [-0.05, 4.25, 45.69], [1.18, 6.61, 45.27], [-2.34, 5.65, 45.26], [-0.15, 3.34, 43.24], [3.34, 4.33, 43.24], [-2.38, 6.54, 42.63], [2.05, 6.58, 42.64], [-0.15, 5.29, 41.89], [-3.68, 4.33, 41.89], [-1.44, 2.09, 40.04], [2.09, 3.05, 40.04], [4.33, 4.33, 39.33], [-0.15, 4.33, 39.33], [1.13, 6.57, 38.63], [-2.39, 5.62, 38.63], [-0.15, 3.37, 36.78], [3.37, 4.33, 36.78], [2.09, 2.09, 36.08], [2.09, 6.57, 36.08], [-0.15, 5.29, 35.37], [-3.68, 4.33, 35.37], [-1.44, 2.1, 33.52], [2.09, 3.04, 33.52], [4.33, 4.33, 32.83], [-0.15, 4.33, 32.83], [1.14, 6.57, 32.1], [-2.39, 5.62, 32.1], [-0.13, 3.34, 30.26], [3.34, 4.35, 30.26], [-2.37, 6.59, 29.53], [2.11, 6.59, 29.53], [-0.13, 5.28, 28.91], [-3.68, 4.35, 28.91]], "largest_force_eV_per_A": 0.052}, "notes_on_the_results": {"warnings": ["Over the whole zone, and with spin–orbit coupling, HSE06 leaves SnTe next to no gap, so it has no band edges to line up.", "The comparison with measurements had no search of the whole zone, and took every spin–orbit shift from r²SCAN, so it doesn't test how the edges of MgSe₂ are found here."], "why_null": "Values of hse06_gap_eV, bare_ionisation_energy_eV, bare_electron_affinity_eV, valence_offset_eV, conduction_offset_eV and alignment that aren't known to be sound are left out."}, "run_times": ["structure search with the learned potential PET-MAD and D3 (64 atoms): 160 s on 16 vCPUs (AMD EPYC).", "r²SCAN+rVV10 potentials and edges of a bulk crystal in our DFT code, 2 runs (2 to 12 atoms): 4 to 12 s each on 16 vCPUs (AMD EPYC, Intel Xeon).", "HSE06 band edges of a bulk crystal in our DFT code, 2 runs (2 to 12 atoms): 4 to 14 s each on 16 vCPUs (AMD EPYC).", "r²SCAN+rVV10 relaxation of a slab in our DFT code, 3 runs (28 to 64 atoms): 38 to 357 s each on 16 vCPUs (AMD EPYC, Intel Xeon).", "r²SCAN+rVV10 single point of a slab in our DFT code, 3 runs (28 to 64 atoms): 14 to 115 s each on 16 vCPUs (AMD EPYC, Intel Xeon).", "HSE06 band edges of SnTe, at listed points and over the zone, in our DFT code (2 atoms): 7 s on 16 vCPUs (AMD EPYC).", "HSE06 band edges of SnTe over the zone, without and with spin–orbit coupling, each started from r²SCAN, in our DFT code (2 atoms): 16 s on 16 vCPUs (Intel Xeon).", "HSE06 band edges of MgSe₂, at listed points and over the zone, in our DFT code (12 atoms): 19 s on 16 vCPUs (Intel Xeon)."]}